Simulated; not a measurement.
{"series": "Ordered monolayers: R = ethyl; bare AlN(10-10); 2.59 molecules per nm²", "what_changes": "the head", "about": "These values are gathered from the members' own records, and the series may have further members that aren't given here. A pair of members is compared in the methods that have both. The methods disagree on it if two put it in opposite orders, each by more than any stated margin, and it's otherwise too close to tell if one is within that margin. Signs are counted likewise. A percentage is null where the mean size is within the margin. Agreement between methods doesn't show that they're right.", "quantities": [{"quantity": "the energy of the equation, per molecule, in eV", "methods_and_checks": ["Plane-wave PAW DFT in VASP 6.6.1, at 0 K with no vibrations. rev-vdW-DF2 relaxed the structures, and r²SCAN+rVV10, optB88-vdW and BEEF-vdW are single points on those. These calculations missed our marks against measured monolayers, as their changes of work function are off by 69 to 87%, mostly too negative, and their energies are unchecked. A second, harder search of 55 random layers found a packing over 0.1 eV lower for 3 of them, by up to 0.3 eV (16%). It moved their changes of work function, which depend strongly on the packing, by about 0.14 eV (12%) on average, and by up to 1.6 eV."], "members": [{"member": "R–COOH → RCOO* + H*", "rev-vdW-DF2": -4.65, "r²SCAN+rVV10": -4.95, "optB88-vdW": -4.83, "BEEF-vdW": -4.43}, {"member": "R–PO(OH)₂ → RPO₃H* + H*", "note": "Protons moved as it relaxed. In each cell the molecules have given 4 to the face, where by the equation they give 2. The values are of the relaxed structure.", "rev-vdW-DF2": -6.57, "r²SCAN+rVV10": -6.99, "optB88-vdW": -6.81, "BEEF-vdW": -6.25}, {"member": "R–SH → RS* + H*", "rev-vdW-DF2": -3.12, "r²SCAN+rVV10": -3.3, "optB88-vdW": -3.21, "BEEF-vdW": -2.87}], "agreement": {"margin": 0.1, "all methods": {"on_each_member's_sign": {"agree": 3, "disagree": 0}, "on_each_pair's_order": {"agree": 3, "disagree": 0}}, "r²SCAN+rVV10 against rev-vdW-DF2": {"on_each_member's_sign": {"agree": 3, "disagree": 0}, "on_each_pair's_order": {"agree": 3, "disagree": 0}, "mean_difference": -0.3, "mean_absolute_difference_as_percent_of_the_mean_size": 6.3, "mean_absolute_difference_in_changes_between_members_as_percent_of_their_mean_size": 7.0}, "optB88-vdW against rev-vdW-DF2": {"on_each_member's_sign": {"agree": 3, "disagree": 0}, "on_each_pair's_order": {"agree": 3, "disagree": 0}, "mean_difference": -0.17, "mean_absolute_difference_as_percent_of_the_mean_size": 3.6, "mean_absolute_difference_in_changes_between_members_as_percent_of_their_mean_size": 4.3}, "BEEF-vdW against rev-vdW-DF2": {"on_each_member's_sign": {"agree": 3, "disagree": 0}, "on_each_pair's_order": {"agree": 3, "disagree": 0}, "mean_difference": 0.263, "mean_absolute_difference_as_percent_of_the_mean_size": 5.5, "mean_absolute_difference_in_changes_between_members_as_percent_of_their_mean_size": 2.9}}}, {"quantity": "the change of work function, in eV", "methods_and_checks": ["Plane-wave PAW DFT in VASP 6.6.1, at 0 K with no vibrations. rev-vdW-DF2 relaxed the structures, and r²SCAN+rVV10, optB88-vdW and BEEF-vdW are single points on those. These calculations missed our marks against measured monolayers, as their changes of work function are off by 69 to 87%, mostly too negative, and their energies are unchecked. A second, harder search of 55 random layers found a packing over 0.1 eV lower for 3 of them, by up to 0.3 eV (16%). It moved their changes of work function, which depend strongly on the packing, by about 0.14 eV (12%) on average, and by up to 1.6 eV."], "members": [{"member": "R–COOH → RCOO* + H*", "rev-vdW-DF2": -1.63, "r²SCAN+rVV10": -1.65, "optB88-vdW": -1.63, "BEEF-vdW": -1.54}, {"member": "R–PO(OH)₂ → RPO₃H* + H*", "note": "Protons moved as it relaxed. In each cell the molecules have given 4 to the face, where by the equation they give 2. The values are of the relaxed structure.", "rev-vdW-DF2": 0.59, "r²SCAN+rVV10": 0.69, "optB88-vdW": 0.61, "BEEF-vdW": 0.77}, {"member": "R–SH → RS* + H*", "rev-vdW-DF2": -0.79, "r²SCAN+rVV10": -0.77, "optB88-vdW": -0.79, "BEEF-vdW": -0.7}], "agreement": {"margin": 0.3, "all methods": {"on_each_member's_sign": {"agree": 3, "disagree": 0}, "on_each_pair's_order": {"agree": 3, "disagree": 0}}, "r²SCAN+rVV10 against rev-vdW-DF2": {"on_each_member's_sign": {"agree": 3, "disagree": 0}, "on_each_pair's_order": {"agree": 3, "disagree": 0}, "mean_difference": 0.0333, "mean_absolute_difference_as_percent_of_the_mean_size": 4.7, "mean_absolute_difference_in_changes_between_members_as_percent_of_their_mean_size": 5.4}, "optB88-vdW against rev-vdW-DF2": {"on_each_member's_sign": {"agree": 3, "disagree": 0}, "on_each_pair's_order": {"agree": 3, "disagree": 0}, "mean_difference": 0.00667, "mean_absolute_difference_as_percent_of_the_mean_size": 0.7, "mean_absolute_difference_in_changes_between_members_as_percent_of_their_mean_size": 0.9}, "BEEF-vdW against rev-vdW-DF2": {"on_each_member's_sign": {"agree": 3, "disagree": 0}, "on_each_pair's_order": {"agree": 3, "disagree": 0}, "mean_difference": 0.12, "mean_absolute_difference_as_percent_of_the_mean_size": 12.0, "mean_absolute_difference_in_changes_between_members_as_percent_of_their_mean_size": 4.1}}}]}